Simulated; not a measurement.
{"formula": "MgPtTeO6", "space_group": "P4_2nm", "property": "lattice thermal conductivity", "of": {"temperature_K": 300}, "method": {"name": "the phonons' Boltzmann equation with three-phonon, four-phonon and isotope scattering, and wave-like tunnelling between branches, on forces from r²SCAN", "program": "The DFT code, phono3py 4.13 and FourPhonon 1.3, with our own scripts for the force constants", "known_error": "In our test of r²SCAN near 300 K on 44 crystals that are bonded in three dimensions, it lay typically 13% above single crystals' measured values and 50% above polycrystals', and one in ten was off by a factor of 2."}, "notes": ["The conductivity is a mean over directions, for the perfect lattice as it is at 0 K, whether or not that survives to this temperature.", "The force constants were fitted to the forces in 78 randomly displaced supercells, with Born charges found by perturbation theory with r²SCAN.", "The strongest bonds set the cubic forces' share, which says little of a loosely held atom.", "The carriers' medians are weighted by the heat that each mode carries, and that of the free path needn't be the product of the other two. These medians follow whichever modes still carry the heat, so more scattering can raise them.", "Branches are counted from the lowest at each wavevector.", "The phonons' mesh has 405 wavevectors, and a listed mode's share of the heat is that of all its equivalent wavevectors together. The modes nearest Γ also stand for the longer waves that the mesh misses, so their shares, and those of the lowest frequencies, depend on the mesh.", "Tunnelling between branches is in the conductivity, and is left out of the shares of the heat and of the medians.", "The grains' walls are taken to scatter every phonon. The values by axis within one grain include tunnelling.", "The crystal is taken as perfectly ordered, and any mixing of its elements on one kind of site, as in a solid solution, would usually lower the conductivity, and greatly if their masses differ widely.", "An element's sites are numbered in the order in which the structure lists them.", "Wavevectors q are in the reciprocal axes of the conventional cell.", "The values leave out spin–orbit coupling."], "caution": "The crystal's structure or ground state is in some doubt; see the notes after the results.", "values": {"conductivity_W_per_m_K": 28, "conductivity_by_axis_W_per_m_K": {"a": 24, "b": 24, "c": 34}, "isotopically_pure_conductivity_W_per_m_K": 28, "conductivity_in_100_nm_grains_W_per_m_K": 13, "conductivity_by_axis_within_one_100_nm_grain_W_per_m_K": {"a": 12, "b": 12, "c": 14}, "frequency_below_which_heat_is_carried_in_100_nm_grains_cm-1": {"50%": 109, "90%": 216}, "percent_of_heat_by_the_lowest_three_branches_in_100_nm_grains": 62, "lattice_thermal_diffusivity_mm2_per_s": 10, "isochoric_heat_capacity_MJ_per_m3_K": 2.7, "heat_carriers": {"median_free_path_nm": 120, "median_speed_km_per_s": 3.6, "median_lifetime_ps": 27, "percent_of_heat_capacity_that_carries_half_the_heat": 1.3}, "frequency_below_which_heat_is_carried_cm-1": {"50%": 82, "90%": 155}, "percent_of_heat_by_frequency_cm-1": {"0 to 50": 20, "50 to 75": 23, "75 to 100": 20, "100 to 125": 20, "125 to 150": 5, "150 to 175": 4, "175 to 200": 2, "200 to 225": 1, "over 225": 4}, "percent_of_heat_by_branch": {"1": 32, "2": 23, "3": 22, "4": 5, "5": 7, "6": 2, "7 to 54": 11}, "modes_that_carry_the_most_heat": [{"branch": 3, "at": "q = (1/9, 0, 1/5)", "equivalent_wavevectors": 8, "frequency_cm-1": 71, "speed_km_per_s": 6.6, "lifetime_ps": 46, "percent_of_heat": 4.8}, {"branch": 3, "at": "q = (0, 0, 1/5)", "equivalent_wavevectors": 2, "frequency_cm-1": 55, "speed_km_per_s": 7.5, "lifetime_ps": 120, "percent_of_heat": 4.2}, {"branch": 1, "at": "q = (1/9, 0, 0)", "equivalent_wavevectors": 4, "frequency_cm-1": 30, "speed_km_per_s": 3.7, "lifetime_ps": 190, "percent_of_heat": 3.8}, {"branch": 1, "at": "q = (1/9, 0, 1/5)", "equivalent_wavevectors": 8, "frequency_cm-1": 39, "speed_km_per_s": 3.6, "lifetime_ps": 86, "percent_of_heat": 2.6}, {"branch": 3, "at": "q = (1/9, 0, 0)", "equivalent_wavevectors": 4, "frequency_cm-1": 46, "speed_km_per_s": 5.5, "lifetime_ps": 57, "percent_of_heat": 2.6}, {"branch": 1, "at": "q = (0, 0, 1/5)", "equivalent_wavevectors": 2, "frequency_cm-1": 26, "speed_km_per_s": 3.7, "lifetime_ps": 270, "percent_of_heat": 2.4}, {"branch": 2, "at": "q = (0, 0, 1/5)", "equivalent_wavevectors": 2, "frequency_cm-1": 26, "speed_km_per_s": 3.7, "lifetime_ps": 270, "percent_of_heat": 2.4}, {"branch": 5, "at": "q = (1/9, 0, 2/5)", "equivalent_wavevectors": 8, "frequency_cm-1": 115, "speed_km_per_s": 6.3, "lifetime_ps": 27, "percent_of_heat": 1.9}], "heat_capacity_weighted_anharmonic_linewidth_percent_of_frequency": 0.68, "cubic_forces_at_classical_thermal_displacements_percent_of_harmonic": 13, "four_phonon_percent_of_heat_carrying_phonons_scattering": 6, "tunnelling_percent_of_conductivity": 1}, "structure": {"cell": {"a": 4.604, "c": 9.237}, "sites": [["Mg", "2a", 0, 0, 0], ["Pt", "2a", 0, 0, 0.3313], ["Te", "2a", 0, 0, 0.6673], ["O", "4c", 0.1887, 0.1887, 0.5034], ["O", "4c", 0.1921, 0.1921, 0.8272], ["O", "4c", 0.201, 0.201, 0.165]], "relaxed_in": "r²SCAN", "starting_structure": "a guess, made by putting other elements into another crystal's structure, and relaxing or resizing it with learned potentials"}, "ground_state": {"method": "r²SCAN", "program": "dft", "energy_above_hull_meV_per_atom": 0, "magnetic_order": "none"}, "notes_on_the_results": {"notes": ["The conductivity would be 7% higher without four-phonon scattering, and unchanged in the relaxation-time approximation.", "Our own correction for the longest sound waves, which phono3py's mesh samples poorly, gives 13% of the conductivity.", "By the fitted force constants, the lowest optical mode at Γ is 88 cm⁻¹, moving the atoms mostly perpendicular to c, with 100% of its kinetic energy on O (38% on O3 and 35% on O2); and the lowest mode of the waves that double the cell, at Z, is 64 cm⁻¹, moving the atoms mostly perpendicular to c, with 43% of its kinetic energy on Pt, 31% on Te and 21% on O. A mode can be low because its atoms are heavy, so these shares needn't show which atom is held most loosely.", "A separate calculation of its harmonic spectrum, by frozen waves, found no imaginary mode at its own wavevectors.", "The remaining notes are on the crystal's structure and ground state.", "In our tests on compounds of Rh, Ir, Pd, Pt or Au with oxygen or a halogen, so narrow a gap in r²SCAN was typically 45 to 65% narrower than HSE06's, which may itself be too wide."]}, "run_times": {"this_property": ["Drawing of randomly displaced supercells: 2 s on 4 vCPUs (Intel Xeon).", "r²SCAN single point, 82 runs: from 7 s (54 atoms, 12 k-points) to 51 s (90 atoms, 3×3×3 k-mesh) on 16 vCPUs, summing to 21 min.", "r²SCAN DFPT permittivity and Born charges with their ground state (18 atoms, 128 k-points, further k-points of its own for the field's response): 41 s on 16 vCPUs (AMD EPYC).", "phono3py and FourPhonon, phonon Boltzmann transport with three-phonon scattering and randomly sampled four-phonon processes, after a fit of force constants to given forces (18 atoms, 405 three-phonon q-points): 4.7 min on 16 vCPUs (AMD EPYC).", "Together these used 7.1 vCPU-hours."]}}